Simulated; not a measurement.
{"title": "Ordered monolayers of R–SH (R = 11-hydroxyundecyl) on bare rutile SnO₂(110)", "method": "Plane-wave PAW DFT in VASP 6.6.1, at 0 K with no vibrations. rev-vdW-DF2 relaxed the structures, and r²SCAN+rVV10, optB88-vdW and BEEF-vdW are single points on those. The three vdW-DFs use VASP's recommended PAW datasets at 500 eV, and r²SCAN+rVV10 harder ones at 600 eV. The single points have real-space projectors, a dipole correction and on a metal a finer mesh of k-points than the relaxations. Smearing is Gaussian, of 0.15 eV on a metal and otherwise 0.03, and energies are extrapolated to none. At each density, rigid molecules with extended chains were packed from random starts, the learned potential PET-MAD-S with D3 relaxed and varied the best of those, and DFT relaxed the lowest few. The free molecule is the lowest of up to four conformers, with its chain extended. A second search on the potential began from the lowest arrangements of the heads and their protons that it had found with ethyl tails.", "known_errors": "This kind of calculation missed our marks against measured monolayers, each of which was compared at its measured density, or else at the one with the lowest energy per molecule. For 33 layers the change of work function was off by 0.5 to 0.6 eV (69 to 87%, by the functional), mostly too negative, which is about as poor as guessing one value. Only 8 of those were measured from a clean face, and there rev-vdW-DF2 was off by 0.4 eV (56%). The tilts of 22 were off by 23° (109%), mostly too large. The thicknesses of 13 were off by 18%, and the densities of 18 by 19%, both mostly too small. The energies are unchecked. A second, harder search of 55 random layers found a packing over 0.1 eV lower for 3 of them, by up to 0.3 eV (16%). It moved their changes of work function, which depend strongly on the packing, by about 0.14 eV (12%) on average, and by up to 1.6 eV. Finer k-points moved 16 layers' energies by at most 0.02 eV (0.3% on average). The layer is a perfect crystal with at most three molecules in its cell, on a flat face. So small a cell can space the heads unevenly, which overstates a layer's crowding. A real layer has disordered chains, domains and pinholes, and may rebuild the face, as thiolates do on Cu, Ag and Au by binding adatoms. The search started from the stated form of the head, with acidic protons free to move, so another form may be lower. No barrier to forming the layer, or to its falling apart, was calculated. The energies leave out the entropy that a gas loses on binding, and any solvent, so they don't by themselves say which density forms. ", "face": {"name": "bare rutile SnO₂(110)", "made": "The slab was cut from the bulk crystal, with 4 trilayers, of which the lowest 2 are held. Its back is bare and relaxed. It keeps the lattice constants of r²SCAN+rVV10, and was relaxed again in each layer's own cell.", "caveat": "Binding on this face changes with the number of layers. On the bare slab, split water is bound about 0.1 eV (6%) more weakly than with five or six."}, "molecule": {"formula": "C₁₁H₂₄OS", "smiles": "SCCCCCCCCCCCO", "R": "11-hydroxyundecyl"}, "equation": "R–SH → RS* + H*", "notation": "* marks what is on the face, and a negative energy is downhill from the clean face and the gas. The H* is on one of the face's anions. A tilt is from the face's normal, and the thickness runs from the clean face's highest atom to each molecule's highest, both other than H, and is averaged over the cell's molecules. The change of work function is that of the vacuum level over the face, against that under the slab. It leaves out band bending.", "layers": [{"molecules_per_nm²": 4.66, "area_per_molecule_Å²": 21.5, "molecules_in_the_cell": 2, "k_points": "3×3", "energy_of_the_equation_per_molecule_eV": {"rev-vdW-DF2": -2.18, "r²SCAN+rVV10": -2.34, "optB88-vdW": -2.6, "BEEF-vdW": -1.59}, "energy_per_area_in_rev-vdW-DF2_eV_per_nm²": -10.2, "change_of_work_function_eV": {"rev-vdW-DF2": -1.84, "r²SCAN+rVV10": -1.52, "optB88-vdW": -1.84, "BEEF-vdW": -1.67}, "tilt_of_each_tail_degrees": [32, 31], "thickness_Å": 14.1, "gauche_bonds_within_the_cell's_tails": 0, "each_molecule's_bonds_to_the_face_Å": ["S–Sn 2.54", "S–Sn 2.53"], "packings_relaxed_with_the_potential": 462, "DFT's_other_packings_above_it_eV_per_molecule": [0.03, 0.11], "doubts": ["Some of these results are doubtful; see the notes after them."], "notes_on_the_results": {"doubts": ["The layer closes the slab's gap, so electrons pass between the molecules and the slab. These functionals' gaps are too small, so the change of work function may be far off: for a thiol on SnO₂ that transfer made about 1 eV (40%) of it."]}}, {"molecules_per_nm²": 3.11, "area_per_molecule_Å²": 32.2, "molecules_in_the_cell": 2, "k_points": "2×3", "energy_of_the_equation_per_molecule_eV": {"rev-vdW-DF2": -2.77, "r²SCAN+rVV10": -3.05, "optB88-vdW": -3.21, "BEEF-vdW": -2.07}, "energy_per_area_in_rev-vdW-DF2_eV_per_nm²": -8.6, "change_of_work_function_eV": {"rev-vdW-DF2": -1.48, "r²SCAN+rVV10": -1.48, "optB88-vdW": -1.48, "BEEF-vdW": -1.41}, "tilt_of_each_tail_degrees": [60, 59], "thickness_Å": 8.7, "gauche_bonds_within_the_cell's_tails": 0, "each_molecule's_bonds_to_the_face_Å": ["S–Sn 2.51", "S–Sn 2.51"], "packings_relaxed_with_the_potential": 468, "DFT's_other_packings_above_it_eV_per_molecule": [0.02, 0.06]}, {"molecules_per_nm²": 2.33, "area_per_molecule_Å²": 42.9, "molecules_in_the_cell": 1, "k_points": "3×3", "energy_of_the_equation_per_molecule_eV": {"rev-vdW-DF2": -2.83, "r²SCAN+rVV10": -3.12, "optB88-vdW": -3.26, "BEEF-vdW": -2.26}, "energy_per_area_in_rev-vdW-DF2_eV_per_nm²": -6.6, "change_of_work_function_eV": {"rev-vdW-DF2": -0.28, "r²SCAN+rVV10": -0.28, "optB88-vdW": -0.28, "BEEF-vdW": -0.23}, "tilt_of_each_tail_degrees": [67], "thickness_Å": 7.3, "gauche_bonds_within_the_cell's_tails": 0, "each_molecule's_bonds_to_the_face_Å": ["S–Sn 2.51"], "packings_relaxed_with_the_potential": 221, "DFT's_other_packings_above_it_eV_per_molecule": [0.01, 0.01]}], "between_the_densities": {"molecules_per_nm²_with_the_lowest_energy_per_molecule": {"rev-vdW-DF2": 2.33, "r²SCAN+rVV10": 2.33, "optB88-vdW": 2.33, "BEEF-vdW": 2.33}, "one_density_is_within_0.05_eV_of_the_lowest_in_every_method": true, "energy_of_each_added_molecule_eV": {"from 2.33 to 3.11 per nm²": {"rev-vdW-DF2": -2.6, "r²SCAN+rVV10": -2.9, "optB88-vdW": -3.1, "BEEF-vdW": -1.5}, "from 3.11 to 4.66 per nm²": {"rev-vdW-DF2": -1.0, "r²SCAN+rVV10": -0.9, "optB88-vdW": -1.4, "BEEF-vdW": -0.6}}, "note": "An added molecule's energy is a small difference between two layers, which magnifies their errors several times."}, "structure_of_one_layer": {"molecules_per_nm²": 4.66, "cell_Å": [[5.242, 3.666, 0.0], [-3.845, 5.499, 0.0], [0.0, 0.0, 48.0]], "atoms_Å": ["O 0.70 4.58 1.00 held", "Sn 2.62 1.83 2.57 held", "Sn 2.01 5.50 2.16 held", "O 3.22 3.77 2.29 held", "O 0.80 7.23 2.29 held", "O 0.70 4.58 3.62 held", "O 2.62 1.83 4.56 held", "Sn 0.70 4.58 5.63 held", "Sn 1.31 0.92 5.90 held", "O 1.25 6.58 5.74 held", "O 2.76 4.42 5.75 held", "O 2.62 1.83 7.17 held", "O 0.69 4.59 7.82", "Sn 2.62 1.83 9.22", "Sn 2.00 5.50 9.15", "O 3.18 3.81 9.23", "O 0.83 7.19 9.24", "O 0.70 4.58 10.53", "O -1.22 7.32 11.29", "Sn 0.68 4.61 12.62", "Sn 1.31 0.92 12.55", "O 1.24 6.60 12.60", "O 2.77 4.41 12.61", "O 2.61 1.85 13.98", "O 3.32 6.41 1.00 held", "Sn 5.24 3.67 2.57 held", "Sn -0.61 3.67 2.16 held", "O 0.59 1.94 2.29 held", "O -1.82 5.39 2.29 held", "O 3.32 6.41 3.62 held", "O 5.24 3.67 4.56 held", "Sn 3.32 6.42 5.63 held", "Sn 3.93 2.75 5.90 held", "O -1.37 4.74 5.74 held", "O 0.14 2.59 5.75 held", "O 5.24 3.67 7.17 held", "O 3.32 6.41 7.82", "Sn 5.24 3.67 9.22", "Sn -0.62 3.67 9.15", "O 0.56 1.99 9.23", "O -1.80 5.35 9.24", "O 3.32 6.41 10.53", "O 1.38 9.19 11.29", "Sn 3.33 6.40 12.62", "Sn 3.93 2.75 12.55", "O -1.38 4.76 12.59", "O 0.15 2.58 12.62", "O 5.25 3.65 13.97", "S 0.83 4.35 15.14", "C 0.05 5.69 16.11", "C 0.41 5.52 17.60", "C 0.72 6.84 18.31", "C 1.18 6.59 19.75", "C 1.78 7.80 20.46", "C 2.28 7.46 21.87", "C 2.89 8.65 22.62", "C 3.39 8.27 24.01", "C 3.98 9.43 24.82", "C 4.55 8.97 26.16", "C 5.16 10.08 27.01", "O 5.72 9.52 28.20", "H 0.43 6.64 15.73", "H -1.04 5.64 15.95", "H 1.29 4.86 17.69", "H -0.41 4.99 18.12", "H 1.52 7.36 17.76", "H -0.16 7.51 18.30", "H 0.32 6.20 20.35", "H 1.93 5.77 19.75", "H 1.03 8.61 20.52", "H 2.62 8.20 19.86", "H 3.03 6.65 21.80", "H 1.44 7.05 22.46", "H 2.14 9.46 22.70", "H 3.73 9.07 22.03", "H 2.55 7.83 24.59", "H 4.15 7.47 23.92", "H 3.20 10.20 24.98", "H 4.78 9.92 24.22", "H 5.33 8.21 25.97", "H 3.77 8.47 26.75", "H 4.38 10.81 27.29", "H 5.93 10.62 26.43", "H 6.69 9.70 28.24", "S 3.13 6.64 15.13", "C 4.12 5.42 16.06", "C 4.10 5.76 17.56", "C 5.46 5.62 18.24", "C 5.39 6.10 19.69", "C 6.73 6.29 20.38", "C 6.56 6.87 21.78", "C 7.86 7.12 22.54", "C 7.58 7.70 23.93", "C 8.79 8.00 24.80", "C 8.32 8.63 26.11", "C 9.40 9.08 27.08", "O 8.71 9.83 28.11", "H 3.70 4.42 15.87", "H 5.15 5.46 15.67", "H 3.35 5.14 18.08", "H 3.76 6.81 17.69", "H 5.81 4.57 18.19", "H 6.20 6.23 17.69", "H 4.85 7.07 19.72", "H 4.77 5.40 20.28", "H 7.37 6.96 19.77", "H 7.27 5.32 20.43", "H 5.92 6.19 22.38", "H 6.00 7.82 21.71", "H 8.50 7.83 21.97", "H 8.44 6.18 22.63", "H 6.99 8.63 23.81", "H 6.91 7.00 24.47", "H 9.48 8.69 24.27", "H 9.37 7.07 25.00", "H 7.64 7.94 26.63", "H 7.73 9.53 25.85", "H 10.14 9.72 26.58", "H 9.93 8.21 27.52", "H 9.36 10.28 28.68", "H 2.18 2.49 14.59", "H 5.70 3.03 14.59"]}, "run_times": ["rev-vdW-DF2 relaxation of a molecule in VASP, with the learned potential PET-MAD-S choosing the steps, 4 runs (37 atoms): 345 to 493 s each on 32 vCPUs (AMD EPYC, Intel Xeon).", "single points of a molecule in VASP, in rev-vdW-DF2, optB88-vdW, BEEF-vdW (37 atoms): 361 s on 32 vCPUs (AMD EPYC).", "single points of a molecule in VASP, in r²SCAN+rVV10 (37 atoms): 386 s on 32 vCPUs (Intel Xeon).", "search over packings with the learned potential PET-MAD-S and D3, 12 runs (66 to 146 atoms): 414 to 1,702 s each on 32 vCPUs (AMD EPYC, Intel Xeon).", "rev-vdW-DF2 relaxation in VASP, with the learned potential PET-MAD-S choosing the steps, 12 runs (72 to 146 atoms): 750 to 4,284 s each on 32 vCPUs (AMD EPYC, Intel Xeon).", "rev-vdW-DF2 relaxation in VASP, with the learned potential PET-MAD-S choosing the steps, 4 runs (48 atoms): 742 to 1,334 s each on 16 vCPUs (AMD EPYC, Intel Xeon).", "single points in VASP, in rev-vdW-DF2, optB88-vdW, BEEF-vdW, 4 runs (72 to 146 atoms): 1,425 to 3,415 s each on 32 vCPUs (AMD EPYC, Intel Xeon).", "single points in VASP, in r²SCAN+rVV10, 6 runs (48 to 146 atoms): 900 to 5,218 s each on 32 vCPUs (AMD EPYC).", "single points in VASP, in rev-vdW-DF2, with spin, 3 runs (85 to 146 atoms): 951 to 1,380 s each on 32 vCPUs (AMD EPYC).", "single points in VASP, in rev-vdW-DF2, optB88-vdW, BEEF-vdW, 2 runs (48 atoms): 1,268 to 2,372 s each on 16 vCPUs (AMD EPYC, Intel Xeon).", "search over packings with the learned potential PET-MAD-S and D3, 6 runs (57 to 85 atoms): 161 to 481 s each on 16 vCPUs (AMD EPYC, Intel Xeon)."]}